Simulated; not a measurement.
{"formula": "Fr2US4", "space_group": "I4/mmm", "property": "effective masses", "method": {"name": "r²SCAN+rVV10 without spin–orbit coupling or phonons, as the bare bands' conductivity masses, averaged over each edge's carriers at 300 K", "program": "The DFT code and BoltzTraP2 26.3.1", "known_error": "We have no test on f bands, whose masses depend strongly on the functional."}, "notes": ["A carrier's mass is the harmonic mean over directions.", "The distance to the next band is the least at one k-point, among the states within 0.1 eV of the edge.", "Values are capped at 50 mₑ. A heavier mass is only rough, and the interpolation's noise can make it far too light.", "In reality an actinide's 5f bands are much changed by spin–orbit coupling and by correlation, which are left out, so the figures for any edge that is made of them are only a rough guide.", "Coordinates of k are in the reciprocal axes of the conventional cell.", "The remaining notes are on the crystal's structure and ground state.", "Nearly all the compounds of Fr from which the hull is built are copies of like elements' compounds, so a missing competing phase is likelier than usual.", "The ground state's two gaps alone don't show whether spin–orbit coupling has inverted the bands.", "With spin–orbit coupling a gap in r²SCAN+rVV10 is usually too narrow, unless the bands are inverted, so it needn't be nearer the real one than the gap without."], "caution": "The crystal's structure or ground state is in some doubt; see the notes after the results.", "values": {"electron_mass_mₑ": 2.4, "electron_masses_by_direction_mₑ": {"in the ab plane": 1.6, "along c": "over 50"}, "electron_density_of_states_mass_mₑ": 5.9, "effective_density_of_conduction_states_at_300_K_per_cm3": 3.6e+20, "conduction_bottom_at": "zone-boundary point k = (0.5, 0.5, 0)", "distance_to_the_next_conduction_band_eV": 0.0, "hole_mass_mₑ": 1.5, "hole_masses_by_direction_mₑ": {"in the ab plane": 1.1, "along c": 10}, "hole_density_of_states_mass_mₑ": 3.5, "effective_density_of_valence_states_at_300_K_per_cm3": 1.6e+20, "valence_top_at": "zone-boundary point k = (0.5, 0.5, 0)", "distance_to_the_next_valence_band_eV": 0.0}, "structure": {"cell": {"a": 5.212, "c": 17.478}, "sites": [["Fr", "4e", 0, 0, 0.3487], ["U", "2a", 0, 0, 0], ["S", "4c", 0, 0.5, 0], ["S", "4e", 0, 0, 0.14]], "relaxed_in": "r²SCAN+rVV10", "starting_structure": "a guess, made by putting other elements into another crystal's structure, with its cell estimated from like compounds, by learned potentials and a fit to DFT's volumes"}, "ground_state": {"method": "r²SCAN+rVV10", "program": "dft", "energy_above_hull_meV_per_atom": 0, "magnetic_order": "none"}, "notes_on_the_results": {"notes": ["Electrons, whose edge lies at the zone-boundary point k = (0.5, 0.5, 0): 1.57 mₑ in the ab plane and over 3700 along c, with a harmonic mean of 2.35. Their density-of-states mass, with all bands and valleys, is 5.85 mₑ. Two bands meet at the edge, to within 5 meV.", "The remaining notes are on the crystal's structure and ground state.", "At its size, the gap in r²SCAN+rVV10 is typically 20 to 40% too narrow, by our tests, and can be under half the real one."]}, "run_times": {"this_property": ["r²SCAN+rVV10 single point with band energies (7 atoms, 100 k-points, bands at 30 k-points): 51 s on 4 vCPUs (Intel Xeon).", "r²SCAN+rVV10 single point with band energies, 5 runs (7 atoms, 100 k-points): from 8 s (bands at 164 k-points) to 45 s (bands at 320 k-points) on 16 vCPUs, summing to 2.1 min.", "BoltzTraP2, band interpolation and Boltzmann transport (7 atoms, 7 bands, 560 irreducible k-points): 14 s on 4 vCPUs (AMD EPYC).", "Together these used 38 vCPU-minutes."]}}